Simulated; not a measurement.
{"material": "Pnma GeS(001) on R-3c TeO₃(01-12)", "family": "junctions of semiconductors and insulators", "design": {"substrate": "TeO3", "film": "GeS", "fit": 1}, "method": "One abrupt interface between two stoichiometric slabs in vacuum, at 0 K, with the film strained to the substrate. Indices are on the axes of each space group's standard setting. Each crystal was relaxed beforehand in r²SCAN+rVV10 in VASP. The learned potential PET-MAD ranked its faces and endings, and with D3 chose the arrangement, and but for magnetic metals and some other magnets set the film's thinning and inner displacements and each slab's far face, which DFT holds as they are. r²SCAN+rVV10 in our DFT code (PAW, 480 eV, dipole correction) relaxed up to 6 Å on each side of the interface, and the same atoms of each slab alone, for up to three pairs of endings. The values are those of the pair with the highest work of separation less the cost of its two cuts, which is the potential's less what the bare slabs gain in DFT. Band edges are those of the unstrained bulk crystals in HSE06, plus any spin–orbit shift from r²SCAN in VASP, lined up by the atoms' potentials in each slab's middle, and followed to the interface along any field there.", "check_against_measurements": {"summary": "The valence offsets were compared with published measurements on 103 pairs, whatever face was measured, and the conduction offsets on 40, many of them derived from measured gaps. They were 0.91 and 0.93 eV off (root mean square). Half of the valence offsets were within 0.38 eV, but 19 missed by over 1 eV, and the worst by 3.9 eV. Sorted afterwards, those with a face that is said to be made neutral by a partly filled plane, or with a warning of a field, did no better than predicting no change, and those with a gap of over 6 eV were about 1.2 eV off. The work and the dipole are unchecked. About a fifth of the library was added after this comparison: most of its magnets, ordered alloys and semimetals, every crystal of over 24 atoms, and those with Pr, Nd or a noble gas.", "properties": {"valence offset": {"bar": "missed, with a mean error in a change of 0.92 eV, against a bar of 0.35 and 1.76 for predicting no change", "least_change_taken_as_resolved": "0.95 eV"}, "conduction offset": {"bar": "missed, with a mean error in a change of 0.70 eV, against a bar of 0.35 and 1.42 for predicting no change", "least_change_taken_as_resolved": "0.95 eV"}}}, "known_limit": "Our DFT code often warns that a k-mesh, which is shifted off Γ, lacks the crystal's symmetry. For 107 bulk crystals with that warning, the HSE06 gaps were within 0.1 eV of VASP's. Its effect on the slabs is untested.", "warnings": ["Nothing tests how far the two crystals would react in time, or whether this interface could be grown. Other faces, endings or oxygen contents can give very different values."], "caution": "Some of these results are doubtful; see the notes after them.", "substrate": {"formula": "TeO3", "space_group": "R-3c", "lattice_lengths_A": [4.883, 4.883, 13.041], "face": "(01-12)", "cells_in_the_ending": 1, "outer_planes_before_relaxing": "O, O₂ at 1.3 Å, Te₂ at 1.8 Å, O₂ at 2.3 Å (the cut goes through a plane of O₂, and leaves it partly filled, with O)", "on_the_relaxed_bare_face": "each element's outermost atom lies at a depth of 0.0 Å for O and 1.7 Å for Te", "hse06_gap_eV": 3.15, "r2scan_rvv10_gap_without_spin_orbit_coupling_eV": 2.13, "spin_orbit_coupling_included": true, "bare_ionisation_energy_eV": 11.22, "bare_electron_affinity_eV": 8.07}, "film": {"formula": "GeS", "space_group": "Pnma", "lattice_lengths_A": [10.519, 3.602, 4.409], "face": "(001)", "cells_in_the_ending": 1, "outer_planes_before_relaxing": "Ge, S₂ at 1.6 Å, Ge at 2.2 Å", "on_the_relaxed_bare_face": "each element's outermost atom lies at a depth of 0.0 Å for Ge and 1.2 Å for S", "note": "The lattice lengths are the unstrained crystal's, and the bare levels the strained film's.", "hse06_gap_eV": 1.69, "r2scan_rvv10_gap_without_spin_orbit_coupling_eV": 1.3, "spin_orbit_coupling_included": true, "bare_ionisation_energy_eV": 5.12, "bare_electron_affinity_eV": 3.43}, "fit": "2 cells of GeS(001) on 3 of TeO₃(01-12), with [010] along [20-2-1], in 75.9 Å² and 224 atoms; the film is strained by +3.4% and −3.1% in the plane and +0.4% along its normal", "values": {"valence_offset_eV": 1.87, "conduction_offset_eV": 0.41, "work_of_separation_J_per_m2": 1.73, "shortest_distance_across_A": 1.78, "interface_dipole_eV": -4.22, "alignment": "staggered (type II), with the lower conduction edge in TeO₃ and the higher valence edge in GeS"}, "standard_errors": {"valence_offset_eV": 0.07, "conduction_offset_eV": 0.07, "interface_dipole_eV": 0.07}, "definitions": {"valence_offset_eV": "The film's valence edge less the substrate's.", "conduction_offset_eV": "The film's conduction edge less the substrate's.", "work_of_separation_J_per_m2": "The energy to part the interface into two relaxed slabs, with the film still strained.", "shortest_distance_across_A": "The shortest distance between an atom of the substrate and one of the film.", "interface_dipole_eV": "How far joining raises the film's levels against the substrate's, from where a common vacuum level puts them.", "standard_errors": "Rough allowances for tied endings, a field in a slab, charge in r²SCAN's bands or a semimetal's gap on the k-mesh. They aren't statistical, and leave out the method's own error."}, "search": ["the learned potential PET-MAD, with D3's dispersion, relaxed 32 placings, and has a work of separation of 1.87 J/m² for this one", "TeO₃ ends, before relaxing and in one cell of its face, in O, O₂ at 1.3 Å, Te₂ at 1.8 Å, O₂ at 2.3 Å (the cut goes through a plane of O₂, and leaves it partly filled, with O)", "GeS ends, before relaxing and in one cell of its face, in Ge, S₂ at 1.6 Å, Ge at 2.2 Å"], "other_endings": [], "bonding": "shortest distance across 1.78 Å (Ge–O, the film's atom first); contacts within 1.17 times their covalent radii and 0.7 Å of both atoms' shortest: Ge–O 9.2 per nm² at 1.78–2.04 Å", "structure": {"cell_A": [[4.883, 5.181, 0.0], [-9.766, 5.181, 0.0], [0.0, 0.0, 57.6]], "symbols": "O O O Te Te O O O O O O Te Te O O O O O O Te Te O O O O O O Te Te O O O O O O Te Te O O O O O O Te Te O O O O O O Te Te O O O O O O Te Te O O O O O O Te Te O O O O O O Te Te O O O O O O Te Te O O O O O O Te Te O O O O O O Te Te O O O O O O Te Te O O O O O O Te Te O O O O O O Te Te O O O O O O Te Te O O O O O O Te Te O O O Ge S S Ge Ge S S Ge Ge S S Ge Ge S S Ge Ge S S Ge Ge S S Ge Ge S S Ge Ge S S Ge Ge S S Ge Ge S S Ge Ge S S Ge Ge S S Ge Ge S S Ge Ge S S Ge Ge S S Ge Ge S S Ge Ge S S Ge Ge S S Ge Ge S S Ge Ge S S Ge", "substrate_atoms": 144, "positions_from_the_learned_potential_A": [[-3.07, 9.31, 6.63], [-5.63, 5.04, 7.9], [-1.41, 7.6, 7.8], [-7.31, 4.05, 8.3], [-4.9, 6.63, 8.65], [-3.97, 8.24, 9.03], [-3.23, 5.75, 8.94], [-0.8, 6.47, 10.34], [-6.63, 3.9, 10.17], [-3.31, 7.28, 11.51], [-4.03, 9.89, 11.5], [-4.88, 6.33, 12.08], [-2.44, 8.93, 12.01], [-1.56, 5.37, 12.56], [-0.88, 7.96, 12.56], [-3.13, 8.79, 13.84], [-4.2, 6.19, 13.84], [-5.76, 4.43, 15.11], [-1.56, 7.02, 15.11], [-2.44, 8.64, 15.61], [-4.88, 6.05, 15.61], [-4.01, 7.67, 16.11], [-8.2, 5.08, 16.11], [-0.69, 5.9, 17.38], [-1.76, 8.5, 17.38], [-3.32, 6.73, 18.66], [-4.01, 9.32, 18.66], [-4.88, 5.76, 19.16], [-2.44, 8.35, 19.16], [-6.45, 4.79, 19.66], [-0.88, 7.38, 19.66], [-3.13, 8.21, 20.93], [-4.2, 5.62, 20.93], [-5.76, 3.85, 22.21], [-1.56, 6.44, 22.21], [-2.44, 8.05, 22.75], [-4.88, 5.48, 22.7], [-4.04, 7.13, 23.22], [-8.2, 4.51, 23.27], [-0.76, 5.38, 24.44], [-1.77, 7.98, 24.61], [-3.22, 6.01, 25.51], [-4.16, 8.62, 25.98], [-4.73, 5.1, 26.14], [-2.37, 7.56, 26.42], [-6.3, 4.16, 26.92], [-0.6, 6.66, 26.88], [-8.53, 5.34, 28.05], [1.81, 4.13, 6.63], [4.14, 5.04, 7.9], [-6.3, 7.6, 7.8], [2.45, 4.05, 8.3], [-0.01, 1.45, 8.65], [0.91, 3.06, 9.03], [-8.12, 5.75, 8.94], [-5.68, 6.47, 10.34], [3.14, 3.9, 10.17], [1.57, 2.1, 11.51], [0.86, 4.71, 11.5], [0.0, 1.15, 12.08], [2.44, 3.75, 12.01], [-6.45, 5.37, 12.56], [-5.76, 7.96, 12.56], [1.76, 3.6, 13.84], [0.69, 1.01, 13.84], [4.01, 4.43, 15.11], [-6.45, 7.02, 15.11], [2.44, 3.46, 15.61], [-0.0, 0.87, 15.61], [0.88, 2.49, 16.11], [1.56, 5.08, 16.11], [-5.57, 5.9, 17.38], [-6.64, 8.5, 17.38], [-8.2, 6.73, 18.66], [0.88, 4.14, 18.66], [0.0, 0.58, 19.16], [2.44, 3.17, 19.16], [3.32, 4.79, 19.66], [-5.76, 7.38, 19.66], [1.76, 3.02, 20.93], [-9.08, 5.62, 20.93], [-5.76, 9.03, 22.21], [-6.45, 6.44, 22.21], [2.44, 2.89, 22.7], [-0.0, 0.29, 22.74], [0.86, 1.94, 23.22], [1.61, 4.54, 23.19], [-5.63, 5.38, 24.48], [-6.51, 7.98, 24.49], [-8.03, 6.0, 25.49], [0.75, 3.39, 25.39], [-9.53, 5.17, 26.34], [2.35, 2.52, 26.13], [3.5, 4.48, 27.29], [-5.69, 6.54, 27.05], [0.85, 4.37, 27.83], [-3.07, 4.13, 6.63], [-0.75, 5.04, 7.9], [-1.41, 2.42, 7.8], [-2.43, 4.05, 8.3], [-0.01, 6.63, 8.65], [-3.97, 3.06, 9.03], [1.65, 5.75, 8.94], [-0.8, 1.29, 10.34], [-1.75, 3.9, 10.17], [-3.31, 2.1, 11.51], [-4.03, 4.71, 11.5], [0.0, 6.33, 12.08], [-2.44, 3.75, 12.01], [3.32, 5.37, 12.56], [-0.88, 2.78, 12.56], [-3.13, 3.6, 13.84], [0.69, 6.19, 13.84], [-0.88, 4.43, 15.11], [-1.56, 1.84, 15.11], [-2.44, 3.46, 15.61], [0.0, 6.05, 15.61], [-4.01, 2.49, 16.11], [-3.32, 5.08, 16.11], [-0.69, 0.72, 17.38], [-1.76, 3.31, 17.38], [1.56, 6.73, 18.66], [-4.01, 4.14, 18.66], [0.0, 5.76, 19.16], [-2.44, 3.17, 19.16], [-1.56, 4.79, 19.66], [-0.88, 2.2, 19.66], [-3.13, 3.02, 20.93], [0.69, 5.62, 20.93], [-0.88, 3.85, 22.21], [-1.56, 1.26, 22.21], [-2.44, 2.89, 22.73], [0.01, 5.48, 22.7], [0.85, 7.12, 23.22], [-3.29, 4.54, 23.21], [4.19, 5.4, 24.65], [-1.75, 2.7, 24.54], [1.68, 5.9, 25.65], [-4.11, 3.43, 25.5], [0.06, 5.01, 26.13], [-2.59, 2.56, 26.27], [-1.54, 4.21, 26.75], [-0.39, 1.72, 27.16], [-4.13, 4.83, 27.97], [-3.6, 5.95, 50.97], [-1.66, 6.55, 49.68], [-7.52, 4.83, 49.71], [0.08, 4.85, 49.19], [-6.06, 5.94, 48.1], [-1.36, 3.74, 47.59], [2.04, 2.45, 47.54], [-3.08, 5.37, 46.87], [0.59, 1.38, 45.94], [-1.62, 6.43, 45.28], [-7.49, 4.94, 45.2], [0.04, 4.74, 44.64], [-6.06, 6.04, 43.59], [-1.39, 3.65, 43.03], [2.02, 2.53, 42.98], [-3.08, 5.32, 42.42], [0.59, 1.44, 41.38], [-1.64, 6.42, 40.82], [-7.49, 4.94, 40.77], [0.04, 4.74, 40.21], [-6.06, 6.04, 39.17], [-1.39, 3.65, 38.6], [2.02, 2.53, 38.56], [-3.08, 5.32, 38.0], [0.59, 1.44, 36.95], [-1.64, 6.42, 36.39], [-7.49, 4.94, 36.35], [0.04, 4.74, 35.79], [-6.06, 6.04, 34.74], [-1.39, 3.65, 34.22], [2.01, 2.48, 34.25], [-3.11, 5.28, 33.38], [0.66, 1.29, 32.63], [-1.57, 6.28, 31.82], [-7.46, 4.98, 32.04], [0.21, 4.56, 31.37], [-5.87, 5.17, 28.62], [-1.17, 3.35, 29.78], [2.25, 2.56, 29.72], [0.36, 1.62, 28.83], [-6.04, 3.36, 50.97], [-4.1, 3.96, 49.68], [-5.07, 7.42, 49.71], [-2.36, 2.26, 49.19], [-3.62, 8.53, 48.1], [1.09, 6.34, 47.59], [4.48, 5.04, 47.54], [-0.64, 7.97, 46.87], [3.03, 3.97, 45.94], [-4.06, 3.84, 45.28], [-5.05, 7.53, 45.2], [-2.4, 2.15, 44.64], [-3.62, 8.63, 43.59], [1.05, 6.24, 43.03], [4.46, 5.12, 42.98], [-0.63, 7.91, 42.42], [3.03, 4.03, 41.38], [-4.09, 3.83, 40.82], [-5.05, 7.53, 40.77], [-2.4, 2.15, 40.21], [-3.62, 8.63, 39.17], [1.05, 6.24, 38.6], [4.46, 5.12, 38.56], [-0.63, 7.91, 38.0], [3.03, 4.03, 36.95], [-4.09, 3.83, 36.39], [-5.05, 7.53, 36.35], [-2.4, 2.15, 35.79], [-3.62, 8.63, 34.74], [1.05, 6.23, 34.21], [4.42, 5.1, 34.25], [-0.65, 7.87, 33.37], [3.12, 3.86, 32.6], [-4.0, 3.72, 31.84], [-5.0, 7.52, 32.1], [-2.15, 2.02, 31.47], [-3.63, 8.69, 30.54], [1.21, 6.22, 29.88], [4.3, 5.19, 30.22], [2.38, 4.59, 28.71]], "relaxed_positions_A": [[-3.07, 9.31, 6.63], [-5.63, 5.04, 7.9], [-1.41, 7.6, 7.8], [-7.31, 4.05, 8.3], [-4.9, 6.63, 8.65], [-3.97, 8.24, 9.03], [-3.23, 5.75, 8.94], [-0.8, 6.47, 10.34], [-6.63, 3.9, 10.17], [-3.31, 7.28, 11.51], [-4.03, 9.89, 11.5], [-4.88, 6.33, 12.08], [-2.44, 8.93, 12.01], [-1.56, 5.37, 12.56], [-0.88, 7.96, 12.56], [-3.13, 8.79, 13.84], [-4.2, 6.19, 13.84], [-5.76, 4.43, 15.11], [-1.56, 7.02, 15.11], [-2.44, 8.64, 15.61], [-4.88, 6.05, 15.61], [-4.01, 7.67, 16.11], [-8.2, 5.08, 16.11], [-0.69, 5.9, 17.38], [-1.76, 8.5, 17.38], [-3.32, 6.73, 18.66], [-4.01, 9.32, 18.66], [-4.88, 5.76, 19.16], [-2.44, 8.35, 19.16], [-6.45, 4.79, 19.66], [-0.88, 7.38, 19.66], [-3.13, 8.21, 20.93], [-4.2, 5.62, 20.93], [-5.76, 3.85, 22.21], [-1.56, 6.44, 22.21], [-2.43, 8.05, 22.76], [-4.88, 5.47, 22.7], [-4.03, 7.11, 23.19], [-8.22, 4.49, 23.24], [-0.74, 5.36, 24.42], [-1.79, 7.97, 24.6], [-3.2, 6.0, 25.5], [-4.16, 8.61, 25.9], [-4.69, 5.09, 26.13], [-2.37, 7.55, 26.42], [-6.26, 4.14, 26.86], [-0.6, 6.65, 26.83], [-8.51, 5.26, 28.01], [1.81, 4.13, 6.63], [4.14, 5.04, 7.9], [-6.3, 7.6, 7.8], [2.45, 4.05, 8.3], [-0.01, 1.45, 8.65], [0.91, 3.06, 9.03], [-8.12, 5.75, 8.94], [-5.68, 6.47, 10.34], [3.14, 3.9, 10.17], [1.57, 2.1, 11.51], [0.86, 4.71, 11.5], [0.0, 1.15, 12.08], [2.44, 3.75, 12.01], [-6.45, 5.37, 12.56], [-5.76, 7.96, 12.56], [1.76, 3.6, 13.84], [0.69, 1.01, 13.84], [4.01, 4.43, 15.11], [-6.45, 7.02, 15.11], [2.44, 3.46, 15.61], [0.0, 0.87, 15.61], [0.88, 2.49, 16.11], [1.56, 5.08, 16.11], [-5.57, 5.9, 17.38], [-6.64, 8.5, 17.38], [-8.2, 6.73, 18.66], [0.88, 4.14, 18.66], [0.0, 0.58, 19.16], [2.44, 3.17, 19.16], [3.32, 4.79, 19.66], [-5.76, 7.38, 19.66], [1.76, 3.02, 20.93], [-9.08, 5.62, 20.93], [-5.76, 9.03, 22.21], [-6.45, 6.44, 22.21], [2.44, 2.88, 22.69], [-0.01, 0.29, 22.74], [0.88, 1.92, 23.19], [1.6, 4.53, 23.15], [-5.59, 5.38, 24.47], [-6.55, 7.97, 24.47], [-8.02, 5.98, 25.48], [0.74, 3.38, 25.37], [-9.51, 5.14, 26.31], [2.31, 2.5, 26.09], [3.51, 4.49, 27.24], [-5.63, 6.5, 27.07], [0.86, 4.39, 27.8], [-3.07, 4.13, 6.63], [-0.75, 5.04, 7.9], [-1.41, 2.42, 7.8], [-2.43, 4.05, 8.3], [-0.01, 6.63, 8.65], [-3.97, 3.06, 9.03], [1.65, 5.75, 8.94], [-0.8, 1.29, 10.34], [-1.75, 3.9, 10.17], [-3.31, 2.1, 11.51], [-4.03, 4.71, 11.5], [0.0, 6.33, 12.08], [-2.44, 3.75, 12.01], [3.32, 5.37, 12.56], [-0.88, 2.78, 12.56], [-3.13, 3.6, 13.84], [0.69, 6.19, 13.84], [-0.88, 4.43, 15.11], [-1.56, 1.84, 15.11], [-2.44, 3.46, 15.61], [0.0, 6.05, 15.61], [-4.01, 2.49, 16.11], [-3.32, 5.08, 16.11], [-0.69, 0.72, 17.38], [-1.76, 3.31, 17.38], [1.56, 6.73, 18.66], [-4.01, 4.14, 18.66], [0.0, 5.76, 19.16], [-2.44, 3.17, 19.16], [-1.56, 4.79, 19.66], [-0.88, 2.2, 19.66], [-3.13, 3.02, 20.93], [0.69, 5.62, 20.93], [-0.88, 3.85, 22.21], [-1.56, 1.26, 22.21], [-2.44, 2.88, 22.73], [0.0, 5.47, 22.7], [0.87, 7.1, 23.19], [-3.3, 4.52, 23.18], [4.21, 5.39, 24.62], [-1.76, 2.68, 24.52], [1.66, 5.88, 25.61], [-4.09, 3.42, 25.48], [0.06, 5.01, 26.12], [-2.6, 2.53, 26.25], [-1.51, 4.18, 26.71], [-0.34, 1.69, 27.16], [-4.08, 4.75, 27.93], [-3.67, 6.03, 51.07], [-1.73, 6.63, 49.78], [-7.59, 4.9, 49.81], [0.0, 4.93, 49.29], [-6.13, 6.01, 48.2], [-1.43, 3.82, 47.69], [1.97, 2.52, 47.64], [-3.15, 5.45, 46.97], [0.51, 1.45, 46.04], [-1.69, 6.5, 45.38], [-7.56, 5.02, 45.3], [-0.03, 4.82, 44.74], [-6.13, 6.11, 43.69], [-1.46, 3.72, 43.13], [1.95, 2.61, 43.08], [-3.15, 5.4, 42.52], [0.51, 1.51, 41.48], [-1.72, 6.5, 40.92], [-7.56, 5.02, 40.88], [-0.03, 4.82, 40.31], [-6.13, 6.11, 39.27], [-1.46, 3.72, 38.7], [1.95, 2.61, 38.66], [-3.15, 5.4, 38.1], [0.51, 1.51, 37.05], [-1.72, 6.5, 36.49], [-7.56, 5.02, 36.45], [-0.03, 4.82, 35.89], [-6.13, 6.11, 34.84], [-1.47, 3.74, 34.3], [1.89, 2.58, 34.28], [-3.1, 5.32, 33.44], [0.59, 1.33, 32.68], [-1.49, 6.22, 31.89], [-7.53, 5.07, 32.07], [0.24, 4.55, 31.33], [-5.81, 5.14, 28.58], [-1.16, 3.37, 29.8], [2.25, 2.55, 29.7], [0.41, 1.52, 28.81], [-6.11, 3.44, 51.07], [-4.18, 4.04, 49.78], [-5.15, 7.49, 49.81], [-2.44, 2.34, 49.29], [-3.69, 8.6, 48.2], [1.01, 6.41, 47.69], [4.41, 5.11, 47.64], [-0.71, 8.04, 46.97], [2.95, 4.04, 46.04], [-4.13, 3.91, 45.38], [-5.12, 7.61, 45.3], [-2.47, 2.23, 44.74], [-3.69, 8.7, 43.69], [0.98, 6.31, 43.13], [4.39, 5.2, 43.08], [-0.71, 7.99, 42.52], [2.96, 4.1, 41.48], [-4.16, 3.9, 40.92], [-5.12, 7.61, 40.88], [-2.47, 2.23, 40.31], [-3.69, 8.7, 39.27], [0.98, 6.31, 38.7], [4.39, 5.2, 38.66], [-0.71, 7.99, 38.1], [2.96, 4.1, 37.05], [-4.16, 3.9, 36.49], [-5.12, 7.61, 36.45], [-2.47, 2.23, 35.89], [-3.69, 8.7, 34.84], [0.98, 6.32, 34.3], [4.31, 5.18, 34.28], [-0.65, 7.88, 33.42], [3.07, 3.9, 32.68], [-3.98, 3.72, 31.91], [-5.09, 7.57, 32.15], [-2.17, 2.08, 31.5], [-3.66, 8.69, 30.58], [1.23, 6.22, 29.89], [4.3, 5.15, 30.2], [2.41, 4.57, 28.66]], "largest_force_eV_per_A": 0.064}, "notes_on_the_results": {"warnings": ["The slab of TeO₃ carries a field, by which its levels are put 0.44 eV higher at the interface than in its middle. The values are less sure for that.", "Alone, the slab of TeO₃ has states deep in its gap, as a face that isn't fully reconstructed does. Its bare levels, the dipole and the work may therefore be far from a real surface's, and so may the line-up where the crystals hardly bond.", "The joined cell has rearranged, moving an atom of Ge in GeS by 2.1 Å, and another search could end elsewhere.", "The crystals have begun to react or mix, and the values include that. These atoms have lost at least half of their shortest bonds to their own crystal, and are bonded to the other: 2 O of TeO₃ (from Te to Ge) and 1 Ge of GeS (from S to O)."]}, "run_times": ["structure search with the learned potential PET-MAD and D3 (224 atoms): 730 s on 16 vCPUs (AMD EPYC).", "r²SCAN+rVV10 potentials and edges of a bulk crystal in our DFT code, 2 runs (8 atoms): 6 to 7 s each on 16 vCPUs (Intel Xeon).", "HSE06 band edges of a bulk crystal in our DFT code, 2 runs (8 atoms): 6 to 11 s each on 16 vCPUs (AMD EPYC).", "r²SCAN+rVV10 relaxation of a slab in our DFT code, 3 runs (80 to 224 atoms): 45 to 734 s each on 16 vCPUs (AMD EPYC).", "r²SCAN+rVV10 single point of a slab in our DFT code, 3 runs (80 to 224 atoms): 36 to 299 s each on 16 vCPUs (AMD EPYC)."]}